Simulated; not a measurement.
{"formula": "LiPa8S17", "space_group": "C2/m", "property": "Bader charges", "method": {"name": "r²SCAN, with Bader's analysis of the density", "program": "our DFT code", "known_error": "In our tests on over 100 crystals, our DFT code's and VASP's mean charges of an element differed by 0.01 e in the median, and by about 0.3 e at most, in perchlorates, where our DFT code's match a calculation with all the electrons."}, "notes": ["Sites are numbered by element in the order of the structure's list, and are given only where an element's atoms differ by 0.05 e or more.", "A Bader charge is not an oxidation state: in a salt it's usually smaller, and in an alloy it also counts how the atoms share the space.", "Our own script averages the atoms' charges, and gives any maximum of the density on a bond between two like atoms of a non-metal or metalloid to those atoms.", "Electrons between the atoms, as in an electride, count as an atom's unless the density has a maximum there.", "The values leave out spin–orbit coupling.", "The remaining notes are on the crystal's structure and ground state.", "Few compounds of Pa have been made, so a missing competing phase is likelier than usual.", "A partly filled 5f shell has several states in r²SCAN, and a calculation can end in one that is up to 0.1 eV per atom above the lowest, with another gap and another ranking of the magnetic orders.", "r²SCAN puts the filled 5f levels of protactinium too high and the empty ones too low, which can close a gap, and then makes its magnetic order unreliable.", "r²SCAN can give a metal moments that are too large, or that the real one lacks, and can choose the wrong order."], "caution": "The crystal's structure or ground state is in some doubt; see the notes after the results.", "values": {"mean_charges_e": {"Li": 0.89, "Pa": 2.26, "S": -1.12}, "charges_of_unlike_sites_e": {"Pa1": 2.26, "Pa2": 2.3, "Pa3": 2.24, "S1": -1.13, "S2": -1.1, "S3": -1.15, "S4": -1.14, "S5": -1.11, "S6": -1.12, "S7": -1.09}, "mean_basin_volumes_Å3": {"Li": 3.2, "Pa": 19.1, "S": 25.1}}, "structure": {"cell": {"a": 13.464, "b": 8.41, "c": 10.502, "beta": 101.72}, "sites": [["Li", "2a", 0, 0, 0], ["Pa", "4i", 0.2023, 0, 0.4566], ["Pa", "4i", 0.313, 0, 0.9808], ["Pa", "8j", 0.0591, 0.2408, 0.7051], ["S", "2c", 0, 0, 0.5], ["S", "4i", 0.0603, 0, 0.2301], ["S", "4i", 0.2132, 0, 0.7208], ["S", "4i", 0.3036, 0, 0.2478], ["S", "4i", 0.4802, 0, 0.8318], ["S", "8j", 0.1271, 0.3046, 0.4679], ["S", "8j", 0.1355, 0.194, 0.9644]], "relaxed_in": "r²SCAN", "starting_structure": "a guess, made by putting other elements into another crystal's structure, and relaxing or resizing it with learned potentials"}, "ground_state": {"method": "r²SCAN", "program": "our DFT code", "energy_above_hull_meV_per_atom": 0, "magnetic_order": "ferromagnetic"}, "notes_on_the_results": {"notes": ["The remaining notes are on the crystal's structure and ground state.", "The ground state's moments on protactinium are the spins alone, without the orbital moments that spin–orbit coupling brings. The real moments on protactinium, and their order, may be quite different, or they may vanish.", "Spin–orbit coupling takes the ground state's density of states at the Fermi level from 0.42 to 0.69 per eV per atom. So large a change may come from a sharp peak, and is then unreliable."]}, "run_times": {"this_property": ["Our DFT code, r²SCAN single point with Bader charges (26 atoms, 196 k-points, spin-polarised): 7.1 min on 16 vCPUs (Intel Xeon)."]}}